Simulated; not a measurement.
{"title": "Diffusion of I through WSi₂, as an interstitial", "series": ["I in silicides, between the sites", "Light impurities in WSi₂, between the sites"], "method": "Plane-wave PAW DFT in VASP 6.6.1, in a neutral periodic cell of the ideal crystal, of fixed size, with no spin–orbit coupling. The supercells have no spin, though PBEsol tested the guest's main structures for a moment. The learned potentials PET-OMat-S 1.0 and PET-MAD-S 1.6 proposed structures and shaped the optimiser's steps, and give none of the values. r²SCAN relaxed them with quicker settings: a coarse 2×2×2 k-mesh, a smearing of 0.2 eV, a cutoff of 400 eV, and softer PAW datasets, some with fewer semicore shells. Those also gave the guest's force constants, by central differences with the host held still. Its final energies are single points at 500 eV, with the recommended or harder datasets, on a 4×4×4 mesh in the coarse mesh's density (Harris's energy), extrapolated from a smearing of 0.1 eV to none. For those each structure was given any symmetry that it had within 0.1 Å, and stretched to those datasets' lattice, which was relaxed at 800 eV. r²SCAN+rVV10, PBEsol and RPBE gave single points at those structures on the coarse mesh, stretched to each one's own lattice (for r²SCAN+rVV10 only to first order, by the pressure), and take r²SCAN's correction for the mesh and its force constants. Each relaxed its own gases and elements.", "search": "Between them the potentials found 31 forms and tried 169 paths. r²SCAN's runs on those that could matter numbered 38 for single points, 2 for relaxations and 7 for searches for saddles. Each new saddle that converged was followed down to its ends. Twenty random cases were searched again, harder and from another seed but with the same potentials. They gave no path that was over 0.02 eV (1%) lower. The guest may push out a host atom that stays near, but the crystal has no other defect. In a real film, grain boundaries are often much faster than the lattice.", "definitions": "A migration barrier is the highest saddle of the lowest path found on which the guest can travel without end in those directions, over its lowest form. Directions are on the conventional cell's three axes. The diffusivity is a lone interstitial's, from harmonic transition-state theory for each hop found, summed over the crystal's network of them. It counts only the guest's own vibrations, and leaves out the host's, tunnelling, recrossing, expansion, melting and changes of phase. The theory fails where a barrier is under a few kT, and an error of 0.1 eV is 0.75 decades at 400 °C. The activation energy and D₀ are those of the tangent to ln D against 1/kT. The permeability is the interstitials' steady flux times a film's thickness, with 1 bar of each named gas on one side and no guest on the other. It assumes a dilute solution, surfaces in equilibrium with the gases, and that no compound of the guest forms, so under a reactive gas it's only a coefficient, to be scaled down to the guest's real activity. A relaxation volume is the defect's swelling of the crystal at a fixed shape: the rise in the cell's pressure times its volume, over the bulk modulus for an even scaling of the perfect crystal. A free crystal's can differ much where the crystal is anisotropic or its atoms shift under pressure, and a small one even in sign. The strain energy is roughly what the even swelling would release, and hasn't been taken off.", "known_errors": "We found no sound measurement for this sort of guest and host, so these values are unchecked. In tests, a still finer mesh moved barriers by up to 0.04 eV (3%) in eight cases, harder datasets at 600 eV by up to 0.01 eV (1%) in six, and a self-consistent density by as much in five. The fine mesh's own correction can be 0.2 eV (about 10%), so the path that the coarse one chose may not be quite the lowest. The cell's size wasn't tested. Relaxation volumes come from the coarse mesh, and were up to 12% off for five interstitials, and probably about 20% for copper's vacancy, though one doubtful test gave 50%. A hop that seemed to lie well under the highest had only one single point, which can miss its top.", "doubts": ["Some of these results are doubtful; see the notes after them."], "host": {"name": "WSi₂", "structure": "tetragonal MoSi₂ type", "space_group": "I4/mmm (139)", "r²SCAN lattice constants, Å": [3.213, 3.213, 7.805], "r²SCAN bulk modulus, under a uniform stretch with no relaxation, GPa": 238, "supercell": "192 sites, about 15 Å or more from their images", "formation energy, eV per atom": {"r²SCAN": -0.3, "r²SCAN+rVV10": -0.33, "PBEsol": -0.45, "RPBE": -0.31}, "r²SCAN mean Bader charges, e": {"W": 0.08, "Si": -0.04}}, "traps": "In r²SCAN, the Si vacancy binds this guest by 7.85 eV. In r²SCAN, the W vacancy binds this guest by 5.33 eV. With vacancies in equilibrium, r²SCAN has at most about 10^-44 of the guests as interstitials at 400 °C. So a measured diffusivity would be that much lower, unless the guest moves faster with vacancies, which wasn't calculated. Such traps lower the effective diffusivity, but not the steady permeation by interstitials.", "values": {"migration barrier within the (0 0 1) plane, eV": {"static": {"r²SCAN": 3.22, "r²SCAN+rVV10": 3.27, "PBEsol": 2.98, "RPBE": 2.81}, "with zero-point energies": {"r²SCAN": 3.21, "r²SCAN+rVV10": 3.27, "PBEsol": 2.97, "RPBE": 2.81}}, "migration barrier in all three dimensions, eV": {"static": {"r²SCAN": 3.57, "r²SCAN+rVV10": 3.63, "PBEsol": 3.58, "RPBE": 3.38}, "with zero-point energies": {"r²SCAN": 3.56, "r²SCAN+rVV10": 3.62, "PBEsol": 3.57, "RPBE": 3.37}}, "agreement": "r²SCAN, r²SCAN+rVV10, PBEsol and RPBE put the lowest static barrier from 2.81 to 3.27 eV, a spread of 14% of r²SCAN's value.", "diffusivity in the fastest direction": {"direction, in r²SCAN at 400 °C": "within the (0 0 1) plane", "log₁₀ D, with D in m²/s": {"100 °C": {"r²SCAN": -50.8, "r²SCAN+rVV10": -51.6, "PBEsol": -47.6, "RPBE": -45.4}, "400 °C": {"r²SCAN": -31.5, "r²SCAN+rVV10": -31.9, "PBEsol": -29.7, "RPBE": -28.4}, "800 °C": {"r²SCAN": -22.5, "r²SCAN+rVV10": -22.7, "PBEsol": -21.4, "RPBE": -20.6}}, "activation energy at 400 °C, eV": {"r²SCAN": 3.22, "r²SCAN+rVV10": 3.27, "PBEsol": 2.98, "RPBE": 2.81}, "log₁₀ D₀ at 400 °C, with D₀ in m²/s": {"r²SCAN": -7.4, "r²SCAN+rVV10": -7.4, "PBEsol": -7.4, "RPBE": -7.4}}, "diffusivity in the slowest direction": {"direction, in r²SCAN at 400 °C": "along [0 0 1]", "log₁₀ D, with D in m²/s": {"100 °C": {"r²SCAN": -54.9, "r²SCAN+rVV10": -55.8, "PBEsol": -55.1, "RPBE": -52.4}, "400 °C": {"r²SCAN": -33.5, "r²SCAN+rVV10": -33.9, "PBEsol": -33.6, "RPBE": -32.0}, "800 °C": {"r²SCAN": -23.5, "r²SCAN+rVV10": -23.8, "PBEsol": -23.6, "RPBE": -22.6}}, "activation energy at 400 °C, eV": {"r²SCAN": 3.57, "r²SCAN+rVV10": 3.63, "PBEsol": 3.58, "RPBE": 3.38}, "log₁₀ D₀ at 400 °C, with D₀ in m²/s": {"r²SCAN": -6.8, "r²SCAN+rVV10": -6.8, "PBEsol": -6.8, "RPBE": -6.8}}, "log₁₀ of the permeability in the fastest direction, in atoms m⁻¹ s⁻¹": {"under I₂": {"100 °C": {"r²SCAN": -192.3, "r²SCAN+rVV10": -190.5, "PBEsol": -176.8, "RPBE": -179.8}, "400 °C": {"r²SCAN": -99.1, "r²SCAN+rVV10": -98.1, "PBEsol": -90.5, "RPBE": -92.2}, "800 °C": {"r²SCAN": -55.8, "r²SCAN+rVV10": -55.2, "PBEsol": -50.4, "RPBE": -51.5}}, "under HI and H₂": {"100 °C": {"r²SCAN": -194.0, "r²SCAN+rVV10": -192.1, "PBEsol": -178.5, "RPBE": -181.0}, "400 °C": {"r²SCAN": -100.3, "r²SCAN+rVV10": -99.2, "PBEsol": -91.7, "RPBE": -93.1}, "800 °C": {"r²SCAN": -56.7, "r²SCAN+rVV10": -56.1, "PBEsol": -51.4, "RPBE": -52.2}}}}, "the lowest form, in r²SCAN": {"form": "The guest is on a site of Si, 0.06 Å from its centre. Site with no atom of its own within 0.7 Å: Si (2.5 Å from the guest). An atom of Si (2.9 Å from the guest) lies off the sites, or shares one. An atom of Si (3.2 Å from the guest) lies off the sites, or shares one.", "guest's nearest atoms' distances, Å": {"W": [2.68, 2.73, 2.73, 2.73, 2.73], "Si": [2.78, 2.78, 2.81, 2.81, 2.94, 3.2, 3.22, 3.27, 3.27, 3.29]}, "guest's Bader charge, e": -0.31, "guest's Bader volume, Å³": 18.8, "quanta of the guest's vibrations, meV": [22, 23, 24], "relaxation volume, Å³": 31.9, "strain energy of the fixed cell, eV": 0.29, "atoms around the guest (x y z from it, Å)": "W 0.00 -0.03 -2.68; W 1.77 1.66 1.24; W -1.77 1.66 1.24; W 1.72 -1.72 1.24; W -1.72 -1.72 1.24; Si 1.72 1.67 -1.42; Si -1.72 1.67 -1.42; Si 1.70 -1.73 -1.42; Si -1.70 -1.73 -1.42; Si 0.00 -0.94 2.78; Si 0.00 1.26 2.94; Si 0.00 3.22 -0.06; Si 3.27 -0.03 -0.06; Si -3.27 -0.03 -0.06; Si 0.00 -3.29 -0.06"}, "the highest saddle for travel within the (0 0 1) plane, in r²SCAN": {"on a hop in which": "the guest moves 1.18 Å and an atom of Si moves 1.08 Å", "form": "The guest lies 1.22 Å from the nearest site, which is one of Si. Site with no atom of its own within 0.7 Å: Si (1.2 Å from the guest). An atom of Si (2.5 Å from the guest) lies off the sites, or shares one.", "guest's nearest atoms' distances, Å": {"W": [2.42, 2.42, 3.12], "Si": [2.46, 2.49, 2.57, 2.57, 2.74, 3.04]}, "guest's Bader charge, e": -0.66, "guest's Bader volume, Å³": 18.8, "quanta of the guest's vibrations across the path, meV": [27, 33], "relaxation volume, Å³": 40.0, "strain energy of the fixed cell, eV": 0.46, "atoms around the guest (x y z from it, Å)": "W 0.40 -2.00 1.31; W 0.40 2.00 1.31; Si -2.38 0.00 -0.60; Si 2.46 0.00 -0.38; Si 0.46 -1.87 -1.71; Si 0.46 1.87 -1.71; Si -1.19 0.00 2.47; Si 1.90 0.00 2.38; W -1.23 0.00 -2.87; W -2.83 -1.67 1.14; W -2.83 1.67 1.14; Si -1.20 3.28 -0.17; Si -1.20 -3.28 -0.17"}, "the highest saddle for travel in all three dimensions, in r²SCAN": {"on a hop in which": "the guest moves 1.34 Å and an atom of Si moves 1.12 Å", "form": "The guest lies 1.26 Å from the nearest site, which is one of Si. Sites with no atom of their own within 0.7 Å: Si (1.3 Å from the guest), Si (1.9 Å from the guest). An atom of Si (2.5 Å from the guest) lies off the sites, or shares one. An atom of Si (2.5 Å from the guest) lies off the sites, or shares one.", "guest's nearest atoms' distances, Å": {"Si": [2.46, 2.5, 2.51, 2.58, 3.13], "W": [2.6, 2.62, 2.69, 3.1]}, "guest's Bader charge, e": -0.81, "guest's Bader volume, Å³": 20.3, "quanta of the guest's vibrations across the path, meV": [24, 27], "relaxation volume, Å³": 38.8, "strain energy of the fixed cell, eV": 0.43, "atoms around the guest (x y z from it, Å)": "Si -2.46 0.04 0.01; Si 0.47 2.30 0.87; Si 0.45 -2.34 0.78; Si 2.56 0.06 -0.28; W 0.44 -1.84 -1.77; W 0.44 1.90 -1.75; W -1.36 0.06 2.32; W 2.14 0.07 2.25; Si -1.13 0.04 -2.92"}, "path": {"about": "These hops can be repeated without end, with any steps between forms that differ by under 0.35 Å, which are taken to have no barrier and aren't listed. Energies here are r²SCAN's with the quicker settings, which can be 0.1 eV or more off, over form A, which is the lowest. A form with no energy wasn't fully relaxed in DFT, and its shape may be a learned potential's.", "forms": {"A": {"energy, eV": 0.0, "form": "The guest is on a site of Si, 0.06 Å from its centre. Site with no atom of its own within 0.7 Å: Si (2.5 Å from the guest). An atom of Si (2.9 Å from the guest) lies off the sites, or shares one. An atom of Si (3.2 Å from the guest) lies off the sites, or shares one.", "guest's nearest atoms' distances, Å": {"W": [2.68, 2.73, 2.73, 2.73, 2.73], "Si": [2.78, 2.78, 2.81, 2.81, 2.94, 3.2, 3.22, 3.27, 3.27, 3.29]}}, "B": {"energy, eV": null, "form": "The guest is on a site of Si, 0.03 Å from its centre. An atom of Si (3.7 Å from the guest) lies off the sites, or shares one.", "guest's nearest atoms' distances, Å": {"W": [2.65, 2.66, 2.67, 2.69, 2.7], "Si": [2.7, 2.74, 2.76, 2.76, 2.79, 3.24, 3.24, 3.29, 3.3]}}, "C": {"energy, eV": null, "form": "The guest is on a site of Si, 0.11 Å from its centre. Site with no atom of its own within 0.7 Å: Si (2.7 Å from the guest). An atom of Si (2.6 Å from the guest) lies off the sites, or shares one. An atom of Si (3.1 Å from the guest) lies off the sites, or shares one.", "guest's nearest atoms' distances, Å": {"Si": [2.56, 2.71, 2.76, 2.76, 2.93, 3.1, 3.18, 3.28, 3.32], "W": [2.62, 2.64, 2.76, 2.79, 2.81]}}, "D": {"energy, eV": null, "form": "The guest is on a site of Si, 0.41 Å from its centre. An atom of Si (2.4 Å from the guest) lies off the sites, or shares one.", "guest's nearest atoms' distances, Å": {"Si": [2.38, 2.64, 2.64, 2.73, 2.93], "W": [2.52, 2.52, 2.7, 2.93, 2.93]}}, "E": {"energy, eV": null, "form": "The guest lies 1.59 Å from the nearest site, which is one of Si. Sites with no atom of their own within 0.7 Å: Si (1.6 Å from the guest), Si (1.6 Å from the guest). An atom of Si (2.5 Å from the guest) lies off the sites, or shares one. An atom of Si (2.5 Å from the guest) lies off the sites, or shares one.", "guest's nearest atoms' distances, Å": {"W": [2.42, 2.43], "Si": [2.48, 2.48, 2.51, 2.51, 2.93, 2.94]}}}, "hops": [{"from": "A", "to": "B", "in which": "an atom of Si moves 2.61 Å, an atom of Si moves 1.97 Å and an atom of Si moves 1.68 Å", "top, eV": 2.91}, {"from": "B", "to": "C", "top, eV": null, "note": "No saddle was shown to join these forms. The path is a learned potential's or a straight one, which DFT checked only by single points."}, {"from": "C", "to": "D", "top, eV": null, "note": "No saddle was shown to join these forms. The path is a learned potential's or a straight one, which DFT checked only by single points."}, {"from": "D", "to": "E", "in which": "the guest moves 1.18 Å and an atom of Si moves 1.08 Å", "top, eV": 3.31}, {"from": "E", "to": "D", "in which": "the guest moves 1.18 Å and an atom of Si moves 1.08 Å", "top, eV": 3.31}, {"from": "D", "to": "C", "top, eV": null, "note": "No saddle was shown to join these forms. The path is a learned potential's or a straight one, which DFT checked only by single points."}, {"from": "C", "to": "B", "top, eV": null, "note": "No saddle was shown to join these forms. The path is a learned potential's or a straight one, which DFT checked only by single points."}, {"from": "B", "to": "A", "in which": "an atom of Si moves 2.61 Å, an atom of Si moves 1.97 Å and an atom of Si moves 1.68 Å", "top, eV": 2.91}]}, "notes_on_the_results": {"doubts": ["Vacancies' energies converge slowly with the cell's size in MoSi₂ and WSi₂. ", "In the lowest interstitial at least one of the host's atoms has left its own site, which may take a high barrier. The values assume that such an atom stays near, though it may go off altogether and leave the guest with a vacancy.", "The fixed cell holds 0.29 eV of strain with the lowest interstitial, and in a larger one its energy would probably be lower by half of that or more.", "The fixed cell holds 0.46 eV of strain with the highest saddle, and in a larger one its energy would probably be lower by half of that or more.", "The fixed cell holds 0.43 eV of strain with the highest saddle of a further direction, and in a larger one its energy would probably be lower by half of that or more."]}, "run_times": ["a perfect crystal, relaxed in r²SCAN in VASP, 4 runs (1 to 3 atoms): 74 to 657 s each on 32 vCPUs (AMD EPYC, Intel Xeon).", "a perfect crystal, relaxed in PBEsol in VASP, 3 runs (1 to 3 atoms): 35 to 256 s each on 32 vCPUs (AMD EPYC).", "a perfect crystal, relaxed in RPBE in VASP, 3 runs (1 to 3 atoms): 33 to 394 s each on 32 vCPUs (AMD EPYC, Intel Xeon).", "a perfect crystal, relaxed in r²SCAN+rVV10 in VASP, 3 runs (1 to 3 atoms): 73 to 430 s each on 32 vCPUs (AMD EPYC).", "a reference gas, relaxed in r²SCAN in VASP, with its vibrations, 3 runs (2 atoms): 191 to 381 s each on 16 vCPUs (AMD EPYC, Intel Xeon).", "a reference gas, relaxed in PBEsol in VASP, with its vibrations, 3 runs (2 atoms): 65 to 195 s each on 16 vCPUs (AMD EPYC).", "a reference gas, relaxed in RPBE in VASP, with its vibrations, 3 runs (2 atoms): 65 to 102 s each on 16 vCPUs (AMD EPYC).", "a reference gas, relaxed in r²SCAN+rVV10 in VASP, with its vibrations, 3 runs (2 atoms): 435 to 550 s each on 16 vCPUs (AMD EPYC, Intel Xeon).", "single points in r²SCAN and r²SCAN+rVV10 in VASP, with Bader charges by critic2, and r²SCAN's levels on the fine mesh, 4 runs (192 to 193 atoms): 6,303 to 13,429 s each on 32 vCPUs (AMD EPYC, Intel Xeon).", "a PBEsol single point in VASP, on the coarse mesh, 4 runs (192 to 193 atoms): 1,491 to 3,101 s each on 16 vCPUs (AMD EPYC, Intel Xeon).", "a RPBE single point in VASP, on the coarse mesh, 4 runs (192 to 193 atoms): 2,071 to 2,993 s each on 16 vCPUs (AMD EPYC).", "a search for forms and paths with the learned potential PET-OMat-S 1.0, which only proposes structures (193 atoms): 1,614 s on 8 vCPUs (Intel Xeon).", "a search for forms and paths with the learned potential PET-MAD-S 1.6, which only proposes structures (193 atoms): 4,204 s on 8 vCPUs (AMD EPYC).", "the choice of the next runs, with any further paths from the learned potential PET-OMat-S 1.0, 11 runs: 3 to 7 s each on 4 vCPUs (AMD EPYC, Intel Xeon).", "a r²SCAN single point in VASP, to screen a proposed structure, 38 runs (193 atoms): 1,201 to 3,632 s each on 16 vCPUs (AMD EPYC, Intel Xeon).", "a r²SCAN relaxation in VASP, with the guest's force constants, 2 runs (193 atoms): 5,192 to 6,652 s each on 32 vCPUs (AMD EPYC).", "a r²SCAN search for a saddle in VASP, with the guest's force constants and a descent to its ends, 5 runs (193 atoms): 5,051 to 20,153 s each on 32 vCPUs (AMD EPYC).", "a r²SCAN search for a saddle in VASP, from an elastic band, with the guest's force constants and a descent to its ends, 2 runs (193 atoms): 25,542 to 39,620 s each on 32 vCPUs (AMD EPYC).", "PBEsol single points in VASP, with and without spin, 2 runs (193 atoms): 4,677 to 4,968 s each on 16 vCPUs (AMD EPYC)."]}